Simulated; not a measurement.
{"formula": "HfS2", "space_group": "P-3m1", "property": "infrared spectrum", "method": {"name": "r²SCAN+rVV10, from the harmonic vibrations at Γ and the Born charges, with the response to a field in r²SCAN", "program": "dft", "known_error": "In our tests of r²SCAN on 200 measured infrared and Raman lines of 41 crystals, half of the frequencies were within 1.6% and nine in ten within 7%, soft ones worst, but no intensity was compared with a measurement."}, "notes": ["By symmetry, the optical modes are A1g + Eg, seen in Raman spectra alone; and A2u + Eu, seen in infrared spectra alone.", "The lines are at their harmonic, transverse frequencies. Stability away from Γ wasn't calculated. Intensities are areas, averaged over directions and for a mole of the formula as it's written. A relative one has the largest as 100, and is null where symmetry forbids the line. Brackets give the direction of the field that is absorbed. Only the main shares of the kinetic energy are given.", "The values leave out spin–orbit coupling.", "The remaining notes are on the crystal's structure and ground state.", "A crystal with this formula and space group has been made, but this one began from another, predicted structure, and needn't have the same arrangement of atoms.", "The gap in r²SCAN+rVV10 is typically 20 to 30% too narrow, by our tests."], "caution": "The crystal's structure or ground state is in some doubt; see the notes after the results.", "values": {"infrared_active_lines": 2, "strongest_line_cm-1": 158, "its_intensity_km_per_mol": 1749, "total_intensity_km_per_mol": 1826, "highest_polar_longitudinal_frequency_cm-1": 329, "lines": [{"frequency_cm-1": 158, "symmetry": "Eu (⊥ c)", "relative_intensity": 100, "raman_active": false, "kinetic_energy": "S 74%, Hf 26%"}, {"frequency_cm-1": 264, "symmetry": "Eg", "relative_intensity": null, "raman_active": true, "kinetic_energy": "S 100%"}, {"frequency_cm-1": 310, "symmetry": "A2u (∥ c)", "relative_intensity": 4, "raman_active": false, "kinetic_energy": "S 74%, Hf 26%"}, {"frequency_cm-1": 335, "symmetry": "A1g", "relative_intensity": null, "raman_active": true, "kinetic_energy": "S 100%"}]}, "structure": {"cell": {"a": 3.63, "c": 5.88}, "sites": [["Hf", "1a", 0, 0, 0], ["S", "2d", "1/3", "2/3", 0.2446]], "relaxed_in": "r²SCAN+rVV10", "starting_structure": "a guess, made by putting other elements into another crystal's structure, and relaxing or resizing it with learned potentials"}, "ground_state": {"method": "r²SCAN+rVV10", "program": "dft", "energy_above_hull_meV_per_atom": 0, "magnetic_order": "none"}, "notes_on_the_results": {"notes": ["The Born charges, as means over directions and each element's atoms, are 4.98 for Hf and −2.49 for S.", "The remaining notes are on the crystal's structure and ground state.", "The crystal's relaxation began in space group P-3m1 with 9 atoms in the primitive cell, and ended within 0.03 Å of a smaller cell in that group.", "Only estimates put some other structures of this formula higher, so one may still be lower. They rest on stored DFT results in the DFT code's r²SCAN, shifted by a fit to the scale of the DFT code's r²SCAN+rVV10. Only the shift depends on structures that a learned potential relaxed."]}, "run_times": {"this_property": ["r²SCAN+rVV10 finite-difference Γ-point phonons with their ground state (3 atoms, 288 k-points): 12 s on 4 vCPUs (AMD EPYC).", "r²SCAN DFPT permittivity and Born charges with their ground state (3 atoms, 288 k-points, 288-point k-mesh for the density and further k-points of its own for the field's response): 17 s on 4 vCPUs (AMD EPYC).", "Together these used 1.9 vCPU-minutes."]}}